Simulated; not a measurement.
{"formula": "K6InS4Cl", "space_group": "P6_3mc", "property": "Bader charges", "method": {"name": "r²SCAN+rVV10, with Bader's analysis of the density", "program": "our DFT code", "known_error": "In our tests on over 100 crystals, our DFT code's and VASP's mean charges of an element differed by 0.01 e in the median, and by about 0.3 e at most, in perchlorates, where our DFT code's match a calculation with all the electrons."}, "notes": ["A Bader charge is not an oxidation state: in a salt it's usually smaller, and in an alloy it also counts how the atoms share the space.", "Our own script averages the atoms' charges, and gives any maximum of the density on a bond between two like atoms of a non-metal or metalloid to those atoms.", "The remaining notes are on the crystal's structure and ground state.", "The gap in r²SCAN+rVV10 is typically 20 to 30% too narrow, by our tests."], "values": {"mean_charges_e": {"K": 0.81, "In": 1.22, "S": -1.31, "Cl": -0.84}, "mean_basin_volumes_Å3": {"K": 22.0, "In": 18.1, "S": 39.3, "Cl": 32.2}}, "structure": {"cell": {"a": 10.241, "c": 7.478}, "sites": [["K", "6c", 0.1336, 0.8664, 0], ["K", "6c", 0.4723, 0.5277, 0.3072], ["In", "2b", "1/3", "2/3", 0.6962], ["S", "2b", "1/3", "2/3", 0.0306], ["S", "6c", 0.2017, 0.7983, 0.5911], ["Cl", "2a", 0, 0, 0.2574]], "relaxed_in": "r²SCAN+rVV10", "starting_structure": "a guess, made by putting other elements into another crystal's structure, and relaxing or resizing it with learned potentials"}, "ground_state": {"method": "r²SCAN+rVV10", "program": "our DFT code", "energy_above_hull_meV_per_atom": 0, "magnetic_order": "none"}, "run_times": {"this_property": ["Our DFT code, r²SCAN+rVV10 single point with Bader charges (24 atoms, 80 k-points): 21 s on 16 vCPUs (Intel Xeon)."]}}